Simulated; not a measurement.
{"formula": "RaBiAtO6", "space_group": "P312", "property": "Bader charges", "method": {"name": "r²SCAN, with Bader's analysis of the density", "program": "our DFT code", "known_error": "In our tests on over 100 crystals, our DFT code's and VASP's mean charges of an element differed by 0.01 e in the median, and by about 0.3 e at most, in perchlorates, where our DFT code's match a calculation with all the electrons."}, "notes": ["A Bader charge is not an oxidation state: in a salt it's usually smaller, and in an alloy it also counts how the atoms share the space.", "Our own script averages the atoms' charges, and gives any maximum of the density on a bond between two like atoms of a non-metal or metalloid to those atoms.", "The values leave out spin–orbit coupling.", "The remaining notes are on the crystal's structure and ground state.", "Nearly all the compounds of At and Ra from which the hull is built are copies of like elements' compounds, so a missing competing phase is likelier than usual.", "Spin–orbit coupling, left out unless a result names it, is strong in At. In our r²SCAN tests it raised four astatides' formation energies by 0.2 eV per At atom, lowered KAtF₄'s by as much, and narrowed the astatides' gaps by up to 0.9 eV."], "values": {"mean_charges_e": {"Ra": 1.74, "Bi": 2.58, "At": 2.73, "O": -1.18}, "mean_basin_volumes_Å3": {"Ra": 31.2, "Bi": 13.0, "At": 15.3, "O": 17.9}}, "structure": {"cell": {"a": 5.758, "c": 5.858}, "sites": [["Ra", "1a", 0, 0, 0], ["Bi", "1d", "1/3", "2/3", 0.5], ["At", "1f", "2/3", "1/3", 0.5], ["O", "6l", 0.0069, 0.389, 0.7017]], "relaxed_in": "r²SCAN", "starting_structure": "a guess, made by putting other elements into another crystal's structure, with its cell estimated from like compounds, by learned potentials and a fit to DFT's volumes"}, "ground_state": {"method": "r²SCAN", "program": "our DFT code", "energy_above_hull_meV_per_atom": 35, "magnetic_order": "none"}, "notes_on_the_results": {"notes": ["The remaining notes are on the crystal's structure and ground state.", "Without spin–orbit coupling, a wide gap in r²SCAN of an oxide of Bi is typically within about 10% of the measured edge of absorption."]}, "run_times": {"this_property": ["Our DFT code, r²SCAN single point with Bader charges (9 atoms, 7×7×7 k-mesh): 11 s on 4 vCPUs (AMD EPYC)."]}}